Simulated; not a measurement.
{"title": "Diffusion of S through Al, as an interstitial", "series": ["Light impurities in Al, between the sites", "S in elemental metals, between the sites"], "method": "Plane-wave PAW DFT in VASP 6.6.1, in a neutral periodic cell of the ideal crystal, of fixed size, with no spin–orbit coupling. The supercells have no spin, though PBEsol tested the guest's main structures for a moment. The learned potentials PET-MAD-S 1.6 and PET-OMat-S 1.0 proposed structures and shaped the optimiser's steps, and give none of the values. r²SCAN relaxed them with quicker settings: a coarse 2×2×2 k-mesh, a smearing of 0.2 eV, a cutoff of 400 eV, and softer PAW datasets, some with fewer semicore shells. Those also gave the guest's force constants, by central differences with the host held still. Its final energies are single points at 500 eV, with the recommended or harder datasets, on a 5×5×5 mesh in the coarse mesh's density (Harris's energy), extrapolated from a smearing of 0.1 eV to none. For those each structure was given any symmetry that it had within 0.1 Å, and stretched to those datasets' lattice, which was relaxed at 800 eV. r²SCAN+rVV10, PBEsol and RPBE gave single points at those structures on the coarse mesh, stretched to each one's own lattice (for r²SCAN+rVV10 only to first order, by the pressure), and take r²SCAN's correction for the mesh and its force constants. Each relaxed its own gases and elements.", "search": "Between them the potentials found 8 forms and tried 65 paths. r²SCAN's runs on those that could matter numbered 9 for single points, 1 for relaxations and 4 for searches for saddles. Each new saddle that converged was followed down to its ends. Twenty random cases were searched again, harder and from another seed but with the same potentials. They gave no path that was over 0.02 eV (1%) lower. The guest may push out a host atom that stays near, but the crystal has no other defect. In a real film, grain boundaries are often much faster than the lattice.", "definitions": "A migration barrier is the highest saddle of the lowest path found on which the guest can travel without end in those directions, over its lowest form. Directions are on the conventional cell's three axes. The diffusivity is a lone interstitial's, from harmonic transition-state theory for each hop found, summed over the crystal's network of them. It counts only the guest's own vibrations, and leaves out the host's, tunnelling, recrossing, expansion, melting and changes of phase. The theory fails where a barrier is under a few kT, and an error of 0.1 eV is 0.75 decades at 400 °C. The activation energy and D₀ are those of the tangent to ln D against 1/kT. The permeability is the interstitials' steady flux times a film's thickness, with 1 bar of each named gas on one side and no guest on the other. It assumes a dilute solution, surfaces in equilibrium with the gases, and that no compound of the guest forms, so under a reactive gas it's only a coefficient, to be scaled down to the guest's real activity. A relaxation volume is the defect's swelling of the crystal at a fixed shape: the rise in the cell's pressure times its volume, over the bulk modulus for an even scaling of the perfect crystal. A free crystal's can differ much where the crystal is anisotropic or its atoms shift under pressure, and a small one even in sign. The strain energy is roughly what the even swelling would release, and hasn't been taken off.", "known_errors": "We found no sound measurement for this sort of guest and host, so these values are unchecked. In tests, a still finer mesh moved barriers by up to 0.04 eV (3%) in eight cases, harder datasets at 600 eV by up to 0.01 eV (1%) in six, and a self-consistent density by as much in five. The fine mesh's own correction can be 0.2 eV (about 10%), so the path that the coarse one chose may not be quite the lowest. The cell's size wasn't tested. Relaxation volumes come from the coarse mesh, and were up to 12% off for five interstitials, and probably about 20% for copper's vacancy, though one doubtful test gave 50%. A hop that seemed to lie well under the highest had only one single point, which can miss its top.", "host": {"name": "Al", "structure": "face-centred cubic", "space_group": "Fm-3m (225)", "r²SCAN lattice constants, Å": [3.986, 3.986, 3.986], "r²SCAN bulk modulus, under a uniform stretch with no relaxation, GPa": 94, "supercell": "108 sites, about 12 Å or more from their images"}, "traps": "In r²SCAN, a vacancy binds this guest by 2.07 eV. With vacancies in equilibrium, r²SCAN has only about 10^-11 of the guests as interstitials at 400 °C. So a measured diffusivity would be that much lower, unless the guest moves faster with vacancies, which wasn't calculated. Such traps lower the effective diffusivity, but not the steady permeation by interstitials.", "values": {"migration barrier in all three dimensions, eV": {"static": {"r²SCAN": 0.44, "r²SCAN+rVV10": 0.43, "PBEsol": 0.39, "RPBE": 0.45}, "with zero-point energies": {"r²SCAN": 0.41, "r²SCAN+rVV10": 0.4, "PBEsol": 0.36, "RPBE": 0.42}}, "agreement": "r²SCAN, r²SCAN+rVV10, PBEsol and RPBE put the lowest static barrier from 0.39 to 0.45 eV, a spread of 14% of r²SCAN's value.", "diffusivity": {"log₁₀ D, with D in m²/s": {"100 °C": {"r²SCAN": -12.3, "r²SCAN+rVV10": -12.1, "PBEsol": -11.6, "RPBE": -12.3}, "400 °C": {"r²SCAN": -9.6, "r²SCAN+rVV10": -9.6, "PBEsol": -9.3, "RPBE": -9.6}, "800 °C": {"r²SCAN": -8.4, "r²SCAN+rVV10": -8.4, "PBEsol": -8.2, "RPBE": -8.4}}, "activation energy at 400 °C, eV": {"r²SCAN": 0.44, "r²SCAN+rVV10": 0.43, "PBEsol": 0.39, "RPBE": 0.44}, "log₁₀ D₀ at 400 °C, with D₀ in m²/s": {"r²SCAN": -6.3, "r²SCAN+rVV10": -6.3, "PBEsol": -6.3, "RPBE": -6.3}}, "log₁₀ of the permeability, in atoms m⁻¹ s⁻¹": {"under S₂": {"100 °C": {"r²SCAN": -8.8, "r²SCAN+rVV10": -6.5, "PBEsol": 1.0, "RPBE": -7.1}, "400 °C": {"r²SCAN": 3.0, "r²SCAN+rVV10": 4.3, "PBEsol": 8.5, "RPBE": 4.0}, "800 °C": {"r²SCAN": 8.6, "r²SCAN+rVV10": 9.4, "PBEsol": 12.0, "RPBE": 9.2}}, "under H₂S and H₂": {"100 °C": {"r²SCAN": -16.7, "r²SCAN+rVV10": -14.4, "PBEsol": -8.9, "RPBE": -14.4}, "400 °C": {"r²SCAN": -0.3, "r²SCAN+rVV10": 0.9, "PBEsol": 4.0, "RPBE": 1.0}, "800 °C": {"r²SCAN": 7.4, "r²SCAN+rVV10": 8.2, "PBEsol": 10.1, "RPBE": 8.2}}}}, "the lowest form, in r²SCAN": {"form": "The guest lies 1.72 Å from the nearest site, which is one of Al.", "guest's nearest atoms' distances, Å": {"Al": [2.2, 2.2, 2.2, 2.2]}, "guest's Bader charge, e": -1.99, "guest's Bader volume, Å³": 21.5, "quanta of the guest's vibrations, meV": [42, 42, 42], "relaxation volume, Å³": 28.8, "strain energy of the fixed cell, eV": 0.14, "atoms around the guest (x y z from it, Å)": "Al -1.27 -1.27 1.27; Al 1.27 -1.27 -1.27; Al -1.27 1.27 -1.27; Al 1.27 1.27 1.27; Al -1.00 -3.02 -1.00; Al 1.00 -3.02 1.00; Al -3.02 -1.00 -1.00; Al -1.00 -1.00 -3.02; Al 1.00 -1.00 3.02; Al 3.02 -1.00 1.00; Al -3.02 1.00 1.00; Al -1.00 1.00 3.02; Al 1.00 1.00 -3.02; Al 3.02 1.00 -1.00; Al -1.00 3.02 1.00; Al 1.00 3.02 -1.00"}, "the highest saddle for travel in all three dimensions, in r²SCAN": {"on a hop in which": "the guest moves 1.27 Å", "form": "The guest lies 1.41 Å from the nearest site, which is one of Al. Site with no atom of its own within 0.7 Å: Al (1.4 Å from the guest). An atom of Al (2.2 Å from the guest) lies off the sites, or shares one.", "guest's nearest atoms' distances, Å": {"Al": [2.2, 2.27, 2.32, 2.42, 2.5, 2.77]}, "guest's Bader charge, e": -2.22, "guest's Bader volume, Å³": 22.8, "quanta of the guest's vibrations across the path, meV": [24, 41], "relaxation volume, Å³": 25.5, "strain energy of the fixed cell, eV": 0.11, "atoms around the guest (x y z from it, Å)": "Al -2.17 -0.13 0.31; Al 0.75 -0.14 -2.14; Al 0.73 2.18 0.31; Al 0.69 -2.30 0.28; Al 0.67 -0.11 2.40; Al 2.75 -0.10 0.25; Al -1.44 1.93 -1.78; Al -1.43 -2.14 -1.77; Al -1.42 1.91 2.28; Al -1.41 -2.11 2.27"}, "path": {"about": "These hops can be repeated without end, with any steps between forms that differ by under 0.35 Å, which are taken to have no barrier and aren't listed. Energies here are r²SCAN's with the quicker settings, which can be 0.1 eV or more off, over form A, which is the lowest. A form with no energy wasn't fully relaxed in DFT, and its shape may be a learned potential's.", "forms": {"A": {"energy, eV": 0.0, "form": "The guest lies 1.72 Å from the nearest site, which is one of Al.", "guest's nearest atoms' distances, Å": {"Al": [2.2, 2.2, 2.2, 2.2]}}, "B": {"energy, eV": null, "form": "The guest lies 1.43 Å from the nearest site, which is one of Al. Site with no atom of its own within 0.7 Å: Al (1.4 Å from the guest). An atom of Al (2.2 Å from the guest) lies off the sites, or shares one.", "guest's nearest atoms' distances, Å": {"Al": [2.2, 2.25, 2.36, 2.36, 2.54, 2.76]}}}, "hops": [{"from": "A", "to": "B", "in which": "the guest moves 1.27 Å", "top, eV": 0.29}, {"from": "B", "to": "A", "in which": "the guest moves 1.27 Å", "top, eV": 0.29}]}, "notes_on_the_results": {"doubts": ["With the quicker settings, which chose the path, r²SCAN's barrier was 0.29 eV."]}, "run_times": ["a perfect crystal, relaxed in r²SCAN in VASP, 3 runs (1 atoms): 31 to 73 s each on 32 vCPUs (AMD EPYC, Intel Xeon).", "a perfect crystal, relaxed in PBEsol in VASP, 2 runs (1 atoms): 27 to 30 s each on 32 vCPUs (AMD EPYC).", "a perfect crystal, relaxed in RPBE in VASP, 2 runs (1 atoms): 27 s each on 32 vCPUs (AMD EPYC).", "a perfect crystal, relaxed in r²SCAN+rVV10 in VASP, 2 runs (1 atoms): 52 to 121 s each on 32 vCPUs (AMD EPYC, Intel Xeon).", "a reference gas, relaxed in r²SCAN in VASP, with its vibrations, 3 runs (2 to 3 atoms): 197 to 384 s each on 16 vCPUs (AMD EPYC).", "a reference gas, relaxed in PBEsol in VASP, with its vibrations, 3 runs (2 to 3 atoms): 159 to 232 s each on 16 vCPUs (AMD EPYC).", "a reference gas, relaxed in RPBE in VASP, with its vibrations, 3 runs (2 to 3 atoms): 90 to 222 s each on 16 vCPUs (AMD EPYC, Intel Xeon).", "a reference gas, relaxed in r²SCAN+rVV10 in VASP, with its vibrations, 3 runs (2 to 3 atoms): 550 to 1,131 s each on 16 vCPUs (AMD EPYC, Intel Xeon).", "single points in r²SCAN and r²SCAN+rVV10 in VASP, with Bader charges by critic2, and r²SCAN's levels on the fine mesh, 3 runs (108 to 109 atoms): 731 to 2,914 s each on 32 vCPUs (AMD EPYC).", "a PBEsol single point in VASP, on the coarse mesh, 3 runs (108 to 109 atoms): 158 to 194 s each on 16 vCPUs (AMD EPYC, Intel Xeon).", "a RPBE single point in VASP, on the coarse mesh, 3 runs (108 to 109 atoms): 152 to 209 s each on 16 vCPUs (AMD EPYC).", "a search for forms and paths with the learned potential PET-MAD-S 1.6, which only proposes structures (109 atoms): 631 s on 8 vCPUs (Intel Xeon).", "a search for forms and paths with the learned potential PET-OMat-S 1.0, which only proposes structures (109 atoms): 198 s on 8 vCPUs (Intel Xeon).", "the choice of the next runs, with any further paths from the learned potential PET-MAD-S 1.6, 6 runs: 2 to 29 s each on 4 vCPUs (AMD EPYC, Intel Xeon).", "a r²SCAN single point in VASP, to screen a proposed structure, 9 runs (109 atoms): 164 to 589 s each on 16 vCPUs (AMD EPYC, Intel Xeon).", "a r²SCAN relaxation in VASP, with the guest's force constants (109 atoms): 811 s on 32 vCPUs (AMD EPYC).", "a r²SCAN search for a saddle in VASP, with the guest's force constants and a descent to its ends, 3 runs (109 atoms): 1,169 to 3,771 s each on 32 vCPUs (AMD EPYC, Intel Xeon).", "a r²SCAN search for a saddle in VASP, from an elastic band, with the guest's force constants and a descent to its ends (109 atoms): 5,671 s on 32 vCPUs (AMD EPYC).", "PBEsol single points in VASP, with and without spin, 2 runs (109 atoms): 386 to 466 s each on 16 vCPUs (AMD EPYC, Intel Xeon)."]}